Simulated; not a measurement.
{"title": "Electromigration barriers: the Os interstitial in OsSi", "crystal": {"formula": "OsSi", "structure": "CsCl type", "space group": "Pm-3m (221)", "r²SCAN conventional cell's edges in Å, and its angles": [2.936, 2.936, 2.936, 90.0, 90.0, 90.0]}, "method": "Plane-wave PAW DFT in our DFT code, in a periodic cell of 108 sites, at the perfect crystal's lattice at 0 K, with no spin–orbit coupling or zero-point energy. The learned potential PET-MAD proposed the starting structures, and gives none of the values. Structures and vibrations are r²SCAN's, without spin, with 0.25 eV of Gaussian smearing and k-points about 0.25 Å⁻¹ apart. Energies are single points on an interpolated mesh that is three times as fine, extrapolated from 0.15 eV of smearing to none, each with a search for lower electronic and magnetic states at 0.36 Å⁻¹. PBEsol and RPBE take those structures, scaled to their own volumes of the crystal. The smooth cutoff's middle is 540 eV in r²SCAN and 360 eV in the others. Each energy is corrected to zero pressure, by r²SCAN's stress and bulk modulus. The vibrations of the saddle of hop 2 were run separately.", "lab_check": "This method missed its lab check. The main method differed from the measured values of 12 energies of vacancies' formation and migration by 12% on average; 5 elements' activation energies of self-diffusion by 3% on average; 5 elements' diffusion coefficients at high temperatures by a factor of 6.9 on average (all too low); 7 tracers' activation energies in compounds by 27% on average (5 too high); and 4 tracers' diffusion coefficients in compounds by a factor of 110 on average (all too low). Those are in Al, Co, Cu, Mo, MoSi2, Ni2Si, Ni3Al, NiAl, TiAl and W, and we found no firm value for Ru, Rh or Ir. Only the compounds' tracers were outside our limits. Compounds were taken as exactly stoichiometric, though a slight excess of one element can move their energies by more than these misses.", "our_tests": "In r²SCAN, in five or six crystals of high symmetry, cells of over twice the size moved 24 single defects' formation energies by 2% on average (0.13 eV at most), and 10 vacancies' barriers by 2% (0.08 eV). One of those cells' 9 searches for an interstitial missed its lowest form, by 0.2 eV. Denser k-points moved such energies by under 1% on average, and prefactors by up to threefold. A second search, on another potential, repeated 20 of 20 defects' barriers, and VASP's single points differed on 13 by under 1% on average (0.04 eV at most). A search can still miss a lower form or route. ", "about": "As this defect travels it carries 1 Os atom with it. A migration barrier is the highest saddle of the lowest route found on which the defect advances without end, over the lowest form that has the same atoms, which needn't lie on that route. How much it carries depends on its number too, so the activation energy adds its formation energy, with atoms taken from or given to the bulk. That is an effective energy at 300 °C, with the chemical potentials that the bulk's single defects set at the exact composition. Rates are from classical harmonic transition-state theory, with the forms in equilibrium with each other, and are poor for barriers under about 0.15 eV. All methods use r²SCAN's vibrations of all the free atoms, in which any mode under 1.0 THz counts as that, but for a saddle's unstable one. Diffusion is that of a walk on the listed hops. A hop with no prefactor of its own takes that of r²SCAN's limiting one, and a form with no vibrations of its own takes the entropy of r²SCAN's lowest. The walk's count of parallel paths can be threefold off. The temperatures stand for a working chip, an accelerated test and the hottest step in making its wiring, at zero pressure. The current's force isn't calculated here. Lengths are in Å, volumes in Å³, charges in e and moments in μB. Bader charges are rough, and are left out where the program found their basins unstable.", "search": {"about": "The potential tried the extra atom's hops, alone and in exchange with a neighbour. The defect could have at most two further misplaced atoms or empty sites, within about 5 Å. It sought no saddle over 7 eV. r²SCAN screened the likely hops by single points, and refined the lowest routes by climbing-image elastic bands.", "on the potential": {"forms": 5, "elastic bands": 287}, "in r²SCAN": {"single points": 15, "relaxations": 7, "elastic bands": 9}}, "effective formation energy of its lowest form, eV": {"r²SCAN": 8.95, "PBEsol": 8.6, "RPBE": 7.87, "spread": "1.08 eV, or 13% of their mean size"}, "supercell": [[8.8077, 8.8077, 0.0], [8.8077, 0.0, 8.8077], [8.8077, 0.0, -8.8077]], "perfect crystal, in r²SCAN": {"Si": {"mean Bader charge": 1.09, "mean Bader volume": 8.5}, "Os": {"mean Bader charge": -1.09, "mean Bader volume": 16.8}}, "forms, with energies over each method's lowest": [{"form": 1, "energy, eV": {"r²SCAN": 0.0, "PBEsol": 0.0, "RPBE": 0.0}, "in r²SCAN": {"parts": [{"part": "Os interstitial", "neighbours": {"Si": "2 at 2.19, 4 at 2.71", "Os": "1 at 2.26, 2 at 2.54"}, "Bader charge": -1.44, "Bader volume": 16.6}], "dumbbell": "Os and Os share Os's site, 2.26 Å apart along about ⟨01-1⟩.", "other atoms far off any site, with that distance": [["Os", 1.13]], "structure": {"elements, in order": "Si54Os55", "positions": [[10.1956, 1.4425, -7.3653], [4.4664, 1.4539, -1.454], [4.4074, 1.4799, 1.4798], [13.2198, 1.4724, -4.409], [13.2197, 4.3987, -7.3353], [7.3267, 1.4921, -4.3648], [7.3645, 1.4513, -1.4514], [7.337, 1.4564, 1.4563], [7.346, 1.4541, 4.3726], [15.7344, 1.592, -1.592], [7.3267, 4.3646, -1.4923], [7.3459, 4.3726, 1.4541], [16.1801, 4.4038, -4.4039], [15.7344, 7.2154, -7.2154], [10.2887, 1.4921, -4.3648], [10.251, 1.4513, -1.4514], [10.2785, 1.4564, 1.4563], [10.2695, 1.4541, 4.3726], [10.6887, 1.5922, 7.2152], [10.2637, 4.4038, -4.404], [10.2887, 4.3646, -1.4923], [10.2695, 4.3727, 1.454], [10.243, 4.4038, 4.4037], [19.0772, 4.4349, -1.4543], [10.1957, 7.3649, -1.4428], [10.6886, 7.2156, 1.5919], [19.0771, 7.3534, -4.3728], [13.149, 1.4538, -1.454], [13.2081, 1.4799, 1.4799], [13.2034, 1.4724, 4.3986], [13.1171, 4.4037, -4.4039], [13.2198, 4.4089, -1.4725], [13.2033, 4.3988, 1.4724], [13.3059, 4.4039, 4.4037], [13.2034, 4.4089, 7.3352], [13.2197, 7.3352, -4.3988], [13.2151, 7.3277, -1.4801], [13.2739, 7.3538, 1.4538], [13.2033, 7.3353, 4.4088], [22.0157, 7.3277, -1.48], [16.2274, 1.4427, 1.4426], [16.1537, 4.4349, -1.4542], [16.1344, 4.4429, 1.492], [16.1594, 4.4038, 4.4038], [16.1535, 7.3535, -4.3728], [16.1446, 7.3512, -1.4565], [16.1721, 7.3563, 1.4512], [16.1344, 7.3154, 4.3646], [16.2274, 7.3649, 7.365], [19.0964, 4.443, 1.4921], [19.0861, 7.3512, -1.4565], [19.0586, 7.3563, 1.4512], [19.0964, 7.3155, 4.3645], [21.9566, 7.3537, 1.4538], [2.9681, -0.0101, -2.9772], [2.9615, 0.0001, -0.0003], [2.9679, 0.0101, 2.9768], [2.9681, 2.977, 0.0099], [5.8397, 0.01, -5.8307], [5.8777, 0.0186, -2.924], [5.8749, 0.0, 0.0], [5.8776, -0.0186, 2.9239], [5.8399, -0.0102, 5.8306], [5.8832, 2.9421, -2.9421], [5.8777, 2.9239, -0.0186], [5.8751, 2.9173, 2.9173], [5.8397, 5.8306, -0.0101], [8.8076, 0.1231, -5.6465], [8.8078, -0.0525, -2.8527], [8.8077, -0.0001, -0.0001], [8.8077, 0.0524, 2.8524], [8.8078, -0.1233, 5.6463], [8.8077, 3.003, -5.8047], [8.8077, 2.8903, -2.8904], [8.8078, 2.8526, 0.0524], [8.8077, 2.9715, 2.9714], [8.8078, 2.9029, 5.9046], [8.8078, 5.8045, -3.0032], [8.8076, 5.6464, -0.1234], [8.8076, 5.9047, 2.9028], [11.7378, 0.0186, -2.9241], [11.7404, 0.0, -0.0002], [11.7378, -0.0186, 2.9238], [11.733, 2.9241, -5.8836], [11.7323, 2.9421, -2.9422], [11.7379, 2.9239, -0.0187], [11.7403, 2.9173, 2.9172], [11.7889, 3.0009, 5.8066], [11.7322, 5.8655, -5.8657], [11.7331, 5.8835, -2.9243], [11.7755, 5.8307, -0.0102], [11.7887, 5.8068, 3.0007], [11.7403, 5.8903, 5.8902], [14.6538, -0.0002, 0.0001], [14.6344, 3.0008, -3.0009], [14.6476, 2.9769, 0.0101], [14.69, 2.9241, 2.9241], [14.6342, 5.8067, -5.8068], [14.6828, 5.8903, -2.9174], [14.6852, 5.8837, 0.0185], [14.6908, 5.8656, 2.942], [14.6901, 5.8835, 5.8834], [17.6156, 3.1612, 0.1231], [17.6154, 5.8361, -2.9716], [17.6153, 5.955, -0.0525], [17.6153, 5.9173, 2.8902], [20.5454, 5.8837, 0.0185], [-0.0002, -0.8001, 0.7999], [0.0001, 0.8001, -0.8003]]}}}, {"form": 2, "energy, eV": {"r²SCAN": 0.82, "PBEsol": 0.74, "RPBE": 0.71}, "in r²SCAN": {"parts": [{"part": "Os interstitial", "neighbours": {"Si": "1 at 2.14, 2 at 2.40", "Os": "2 at 2.30, 4 at 2.81"}}], "dumbbell": "Os and Si share Si's site, 2.15 Å apart along about ⟨01-1⟩.", "other atoms far off any site, with that distance": [["Si", 1.04]]}}], "hops, with energies likewise": [{"hop": 1, "from form": 1, "to form": 1, "moves": ["Os goes 1.34 Å along about ⟨001⟩"], "saddle, eV": {"r²SCAN": 0.8, "PBEsol": 0.72, "RPBE": 0.67}, "r²SCAN Vineyard prefactor from form 1, THz": 2.2}, {"hop": 2, "from form": 2, "to form": 1, "moves": ["Os goes 0.97 Å", "Os goes 0.73 Å, from Os's site to off the sites", "Si goes 0.71 Å, from off the sites to Si's site"], "saddle, eV": {"r²SCAN": 0.86, "PBEsol": 0.78, "RPBE": 0.74}, "r²SCAN Vineyard prefactor from form 1, THz": 39.0}], "directions": {"in any direction": {"the hops in one period of r²SCAN's route, each in some orientation and sense": [1, 1], "limiting hop": {"r²SCAN": 1, "PBEsol": 1, "RPBE": 1}, "migration barrier, eV": {"r²SCAN": 0.8, "PBEsol": 0.72, "RPBE": 0.67, "spread": "0.13 eV, or 18% of their mean size"}, "activation energy, with its formation, eV": {"r²SCAN": 9.75, "PBEsol": 9.32, "RPBE": 8.54, "spread": "1.20 eV, or 13% of their mean size"}, "r²SCAN migration volume": 1.3, "r²SCAN barrier in the fixed cell, with the structures' own k-points and smearing, eV": {"our DFT code": 0.73, "VASP's single points on our DFT code's structures": 0.73}, "rates": {"r²SCAN unstable mode, i THz": 1.9, "r²SCAN Vineyard prefactor from form 1, in the fixed cell, THz": 2.2, "prefactor with thermal expansion, as used, THz": 4.8, "log10 of the passages over one such saddle each way, per second, over the number of defects in the lowest form": {"100 °C": {"r²SCAN": 1.9, "PBEsol": 2.9, "RPBE": 3.6, "spread": 1.7}, "300 °C": {"r²SCAN": 5.7, "PBEsol": 6.3, "RPBE": 6.8, "spread": 1.1}, "400 °C": {"r²SCAN": 6.7, "PBEsol": 7.3, "RPBE": 7.7, "spread": 1.0}}}, "log10 of the defect's own diffusion coefficient at 300 °C, in cm²/s": {"r²SCAN": -9.0, "PBEsol": -8.2, "RPBE": -7.8}, "limiting saddle, in r²SCAN": {"moving atoms": [{"element": "Os", "off the straight line": 0.03, "neighbours": {"Si": "2 at 2.15, 2 at 2.68", "Os": "2 at 2.31"}, "Bader charge": -1.4, "Bader volume": 16.8}], "structure": {"elements, in order": "Si54Os55", "positions": [[10.2136, 1.4586, -7.3394], [4.4809, 1.4482, -1.4679], [4.4009, 1.4726, 1.4786], [13.2146, 1.4725, -4.4144], [13.2701, 4.4025, -7.3297], [7.3276, 1.4715, -4.3746], [7.3631, 1.4502, -1.4679], [7.3278, 1.4714, 1.4389], [7.4019, 1.4585, 4.4033], [15.6564, 1.6566, -1.4682], [7.3592, 4.3667, -1.468], [7.3454, 4.3736, 1.4598], [16.1689, 4.4226, -4.4168], [15.9482, 7.2352, -7.2218], [10.2877, 1.4714, -4.3746], [10.2523, 1.4502, -1.4679], [10.2875, 1.4714, 1.4389], [10.2134, 1.4585, 4.4033], [10.7668, 1.6569, 7.3395], [10.27, 4.3736, -4.3957], [10.2561, 4.3667, -1.468], [10.27, 4.3737, 1.4598], [10.2541, 4.4226, 4.3909], [19.0798, 4.4367, -1.4679], [10.2232, 7.2975, -1.4683], [10.4748, 7.2352, 1.5857], [19.0647, 7.3603, -4.3764], [13.1345, 1.4482, -1.4678], [13.2144, 1.4725, 1.4786], [13.2084, 1.4726, 4.3933], [13.153, 4.4025, -4.4138], [13.2124, 4.4128, -1.468], [13.1529, 4.4025, 1.4779], [13.27, 4.4025, 4.3939], [13.2106, 4.4128, 7.3397], [13.233, 7.3511, -4.3952], [13.2109, 7.3303, -1.468], [13.2331, 7.351, 1.4594], [13.1899, 7.3511, 4.4125], [22.0197, 7.3303, -1.468], [16.2093, 1.4586, 1.4683], [16.1509, 4.4366, -1.468], [16.1688, 4.4226, 1.4809], [16.1531, 4.3736, 4.4119], [16.166, 7.3603, -4.3763], [16.1435, 7.3476, -1.468], [16.1659, 7.3601, 1.4404], [15.9485, 7.2353, 4.2858], [16.1998, 7.2976, 7.3395], [19.0619, 4.4226, 1.481], [19.0871, 7.3476, -1.468], [19.0647, 7.3601, 1.4404], [19.2821, 7.2352, 4.2858], [21.9975, 7.351, 1.4594], [2.9503, -0.0159, -2.962], [2.9503, -0.0157, 0.0261], [2.9467, -0.0076, 2.9621], [2.9812, 2.999, 0.0556], [5.8609, -0.0077, -5.8456], [5.8719, 0.0103, -2.9304], [5.8719, 0.0102, -0.0054], [5.861, -0.0077, 2.9098], [5.8574, -0.016, 5.8457], [5.8793, 2.935, -2.929], [5.8794, 2.935, -0.0069], [5.8788, 2.9208, 2.93], [5.8703, 5.8628, -0.0055], [8.8076, 0.0911, -5.6986], [8.8077, -0.0289, -2.8877], [8.8077, -0.029, -0.0483], [8.8076, 0.0906, 2.7626], [8.8077, -0.4311, 5.3654], [8.8077, 2.9731, -5.8427], [8.8077, 2.8661, -2.9326], [8.8077, 2.8663, -0.0032], [8.8077, 2.9733, 2.9069], [8.8077, 3.0659, 5.8158], [8.8077, 5.7264, -2.9304], [8.8076, 5.727, -0.0058], [8.8076, 5.9126, 2.9357], [11.7435, 0.0103, -2.9304], [11.7434, 0.0103, -0.0054], [11.7542, -0.0077, 2.9098], [11.7366, 2.9208, -5.8658], [11.7361, 2.935, -2.9289], [11.736, 2.935, -0.0069], [11.7365, 2.9208, 2.93], [11.789, 2.9992, 5.8162], [11.7601, 5.8381, -5.8993], [11.745, 5.8628, -2.9305], [11.745, 5.8628, -0.0056], [11.76, 5.8382, 2.9634], [11.7429, 5.8899, 5.8691], [14.6651, -0.0158, 0.0261], [14.6342, 2.9991, -2.9915], [14.6342, 2.9989, 0.0556], [14.6864, 2.9208, 2.9419], [14.663, 5.8381, -5.8442], [14.6801, 5.8899, -2.9386], [14.68, 5.8898, 0.0027], [14.6629, 5.8381, 2.9084], [14.6781, 5.8628, 5.8773], [17.6154, 3.0657, 0.0564], [17.6153, 5.905, -2.9302], [17.6153, 5.9049, -0.0057], [17.6153, 5.9124, 2.9357], [20.5506, 5.8899, 0.0027], [-0.0001, -0.4308, 0.5069], [0.0002, 0.7661, -1.4677]]}}}}, "for reference, copper's vacancy, calculated alike": {"migration barrier, eV": {"r²SCAN": 0.81, "PBEsol": 0.82, "RPBE": 0.69}, "activation energy, with its formation, eV": {"r²SCAN": 1.96, "PBEsol": 2.07, "RPBE": 1.68}}, "doubts": ["Some of these results are doubtful; see the notes after them."], "notes_on_the_results": {"doubts": ["The potential's search left paths untried or unsettled that might be lower.", "In crystals of this type an interstitial's barrier can depend strongly on the cell's size and shape.", "Among the single defects, which set the chemical potentials: The search found other magnetic states, lower by up to 0.09 eV in r²SCAN. Their energies are used, but their structures weren't relaxed again. r²SCAN tends to overstate metals' magnetism."]}, "run_times": ["r²SCAN relaxation of the crystal, and its stresses in each functional, in our DFT code (2 atoms): 31 s on 16 vCPUs (AMD EPYC).", "r²SCAN relaxation in our DFT code, 2 runs (108 to 109 atoms): 14 to 76 s each on 16 vCPUs (AMD EPYC).", "r²SCAN single point, with a search for lower electronic states, in our DFT code, 2 runs (108 to 109 atoms): 400 to 430 s each on 16 vCPUs (AMD EPYC).", "PBEsol single point, with a search for lower electronic states, in our DFT code, 2 runs (108 to 109 atoms): 154 to 165 s each on 16 vCPUs (AMD EPYC).", "RPBE single point, with a search for lower electronic states, in our DFT code, 2 runs (108 to 109 atoms): 159 to 185 s each on 16 vCPUs (AMD EPYC).", "r²SCAN vibrations in our DFT code, 4 runs (108 to 109 atoms): 14 to 208 s each on one H200.", "search for forms and paths on a learned potential (109 atoms): 11,786 s on 16 vCPUs (AMD EPYC).", "r²SCAN single points on proposed structures in our DFT code, 3 runs (109 atoms): 14 to 15 s each on one H200.", "r²SCAN relaxation in our DFT code, 6 runs (109 atoms): 9 to 22 s each on one H200.", "r²SCAN climbing-image elastic band in our DFT code, 9 runs (109 atoms): 27 to 81 s each on one H200.", "r²SCAN single point, with a search for lower electronic states, in our DFT code, 3 runs (109 atoms): 20 to 23 s each on one H200.", "PBEsol single point, with a search for lower electronic states, in our DFT code, 3 runs (109 atoms): 12 to 13 s each on one H200.", "RPBE single point, with a search for lower electronic states, in our DFT code, 3 runs (109 atoms): 11 to 16 s each on one H200."]}